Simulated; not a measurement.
{"series": "Mg clusters on Si(100)-(2×1), with one H on each dimer atom", "what_changes": "the number of atoms", "about": "These values are gathered from the members' own records, and the series may have further members that aren't given here. A pair of members is compared in the methods that have both. The methods disagree on it if two put it in opposite orders, each by more than any stated margin, and it's otherwise too close to tell if one is within that margin. Signs are counted likewise. A percentage is null where the mean size is within the margin. Agreement between methods doesn't show that they're right.", "quantities": [{"quantity": "heaped less flat, for the whole cluster (positive if flat is lower), in eV", "methods_and_checks": ["Slab DFT in our DFT code, on the lowest flat and heaped clusters that a search with learned potentials and DFT found. Each semilocal method relaxed those, and any hybrid's or VASP's values are single points. A positive binding is a gain. One that breaks or much stretches a bond of the slab counts as reacted, and is used only where no other was found, or where most clusters react. A cluster is heaped if an atom sits on top of others, or stands over 1.2 Å above one and clearly further from the slab, so an upright one counts. Any other is called flat, and can be tilted, puckered or even three-dimensional. Either may be a saddle. This method missed our own marks against measurements. In r²SCAN+rVV10, dimers' binding on metals had a median error of 47% (0.09 eV; always guessing the measured median gives 34%), too strong in 6 of 14, with the right sign in 10 of 11 changes over 0.1 eV. Lone atoms' binding, nearly all on metals, had a median error of 26% (0.53 eV; always guessing the measured median gives 15%), too strong in 21 of 26, with the right sign in 48 of 62 changes over 0.1 eV. Whether the flat cluster of six is the lower gave the observed wetting in 50 of 59 pairs, and wrongly said 'wets' in 9 and 'does not wet' in 0, while guessing that metals alone are wetted gets 50. No nitride, silica or passivated face was among these. The search can miss a form's lowest cluster, and the slab, its mesh or a sheet's cell can be too small. A search of twice the effort from another seed, on 25 random pairs whose surface mostly stays intact, ended over 0.1 eV lower for 8 of 129 structures and as much higher for 1 (by at most 1.2 eV, or 11% of that one's binding against free atoms). It found 6 forms that the first hadn't, and missed 3. With a denser mesh (and a metal one layer thicker) or a wider sheet, the binding per atom of 12 clusters of four against free atoms moved by at most 0.09 eV (2%). Heaped less flat moved by at most 0.11 eV (10% of its mean size), but for one case whose new search missed the lowest heap, by 2.0 eV."], "members": [{"member": "2 atoms", "note": "Its own record lists doubts.", "r²SCAN+rVV10": 0.17, "PBEsol": 0.35, "rev-vdW-DF2": 0.11, "HSE06+D3(BJ)": 0.17}, {"member": "3 atoms", "note": "Its own record lists doubts.", "r²SCAN+rVV10": 0.0, "PBEsol": 0.22, "rev-vdW-DF2": -0.05}, {"member": "4 atoms", "note": "A reacted structure lies 0.7 eV lower in r²SCAN+rVV10. Its own record lists doubts.", "r²SCAN+rVV10": 0.27, "PBEsol": 0.41, "rev-vdW-DF2": 0.17, "HSE06+D3(BJ)": 0.31}], "agreement": {"margin": 0.05, "all methods": {"on_each_member's_sign": {"agree": 2, "disagree": 0, "too_close_to_tell": 1}, "on_each_pair's_order": {"agree": 3, "disagree": 0}}, "PBEsol against r²SCAN+rVV10": {"on_each_member's_sign": {"agree": 2, "disagree": 0, "too_close_to_tell": 1}, "on_each_pair's_order": {"agree": 3, "disagree": 0}, "mean_difference": 0.18, "mean_absolute_difference_as_percent_of_the_mean_size": 122.7, "mean_absolute_difference_in_changes_between_members_as_percent_of_their_mean_size": 29.6}, "rev-vdW-DF2 against r²SCAN+rVV10": {"on_each_member's_sign": {"agree": 2, "disagree": 0, "too_close_to_tell": 1}, "on_each_pair's_order": {"agree": 3, "disagree": 0}, "mean_difference": -0.07, "mean_absolute_difference_as_percent_of_the_mean_size": 47.7, "mean_absolute_difference_in_changes_between_members_as_percent_of_their_mean_size": 18.5}, "HSE06+D3(BJ) against r²SCAN+rVV10": {"on_each_member's_sign": {"agree": 2, "disagree": 0}, "on_each_pair's_order": {"agree": 1, "disagree": 0}, "mean_difference": 0.02, "mean_absolute_difference_as_percent_of_the_mean_size": 9.1, "mean_absolute_difference_in_changes_between_members_as_percent_of_their_mean_size": 40.0}}}, {"quantity": "binding of the last atom, against a lone adatom, in eV", "methods_and_checks": ["Slab DFT in our DFT code, on the lowest flat and heaped clusters that a search with learned potentials and DFT found. Each semilocal method relaxed those, and any hybrid's or VASP's values are single points. A positive binding is a gain. One that breaks or much stretches a bond of the slab counts as reacted, and is used only where no other was found, or where most clusters react. A cluster is heaped if an atom sits on top of others, or stands over 1.2 Å above one and clearly further from the slab, so an upright one counts. Any other is called flat, and can be tilted, puckered or even three-dimensional. Either may be a saddle. This method missed our own marks against measurements. In r²SCAN+rVV10, dimers' binding on metals had a median error of 47% (0.09 eV; always guessing the measured median gives 34%), too strong in 6 of 14, with the right sign in 10 of 11 changes over 0.1 eV. Lone atoms' binding, nearly all on metals, had a median error of 26% (0.53 eV; always guessing the measured median gives 15%), too strong in 21 of 26, with the right sign in 48 of 62 changes over 0.1 eV. Whether the flat cluster of six is the lower gave the observed wetting in 50 of 59 pairs, and wrongly said 'wets' in 9 and 'does not wet' in 0, while guessing that metals alone are wetted gets 50. No nitride, silica or passivated face was among these. The search can miss a form's lowest cluster, and the slab, its mesh or a sheet's cell can be too small. A search of twice the effort from another seed, on 25 random pairs whose surface mostly stays intact, ended over 0.1 eV lower for 8 of 129 structures and as much higher for 1 (by at most 1.2 eV, or 11% of that one's binding against free atoms). It found 6 forms that the first hadn't, and missed 3. With a denser mesh (and a metal one layer thicker) or a wider sheet, the binding per atom of 12 clusters of four against free atoms moved by at most 0.09 eV (2%). Heaped less flat moved by at most 0.11 eV (10% of its mean size), but for one case whose new search missed the lowest heap, by 2.0 eV."], "members": [{"member": "2 atoms", "note": "Its own record lists doubts.", "r²SCAN+rVV10": 0.34, "PBEsol": 0.33, "rev-vdW-DF2": 0.21, "HSE06+D3(BJ)": 0.25}, {"member": "3 atoms", "note": "Its own record lists doubts.", "r²SCAN+rVV10": 0.4, "PBEsol": 0.37, "rev-vdW-DF2": 0.26}, {"member": "4 atoms", "note": "A reacted structure lies 0.7 eV lower in r²SCAN+rVV10. Its own record lists doubts.", "r²SCAN+rVV10": 0.59, "PBEsol": 0.55, "rev-vdW-DF2": 0.16}, {"member": "5 atoms", "note": "Its flat form's atoms differ in height by 1.0 Å, so that form isn't a level layer. A reacted structure lies 1.0 eV lower in r²SCAN+rVV10. Its own record lists doubts.", "r²SCAN+rVV10": 0.33, "PBEsol": 0.11, "rev-vdW-DF2": 0.23}, {"member": "6 atoms", "note": "A reacted structure lies 0.9 eV lower in r²SCAN+rVV10. Its own record lists doubts.", "r²SCAN+rVV10": 0.7, "PBEsol": 0.11, "rev-vdW-DF2": 0.58}], "agreement": {"margin": 0.05, "all methods": {"on_each_member's_sign": {"agree": 5, "disagree": 0}, "on_each_pair's_order": {"agree": 0, "disagree": 5, "too_close_to_tell": 5}}, "PBEsol against r²SCAN+rVV10": {"on_each_member's_sign": {"agree": 5, "disagree": 0}, "on_each_pair's_order": {"agree": 4, "disagree": 3, "too_close_to_tell": 3}, "mean_difference": -0.178, "mean_absolute_difference_as_percent_of_the_mean_size": 37.7, "mean_absolute_difference_in_changes_between_members_as_percent_of_their_mean_size": 136.4}, "rev-vdW-DF2 against r²SCAN+rVV10": {"on_each_member's_sign": {"agree": 5, "disagree": 0}, "on_each_pair's_order": {"agree": 4, "disagree": 2, "too_close_to_tell": 4}, "mean_difference": -0.184, "mean_absolute_difference_as_percent_of_the_mean_size": 39.0, "mean_absolute_difference_in_changes_between_members_as_percent_of_their_mean_size": 68.7}}}, {"quantity": "energy per atom over the bulk metal, in eV", "methods_and_checks": ["Slab DFT in our DFT code, on the lowest flat and heaped clusters that a search with learned potentials and DFT found. Each semilocal method relaxed those, and any hybrid's or VASP's values are single points. A positive binding is a gain. One that breaks or much stretches a bond of the slab counts as reacted, and is used only where no other was found, or where most clusters react. A cluster is heaped if an atom sits on top of others, or stands over 1.2 Å above one and clearly further from the slab, so an upright one counts. Any other is called flat, and can be tilted, puckered or even three-dimensional. Either may be a saddle. This method missed our own marks against measurements. In r²SCAN+rVV10, dimers' binding on metals had a median error of 47% (0.09 eV; always guessing the measured median gives 34%), too strong in 6 of 14, with the right sign in 10 of 11 changes over 0.1 eV. Lone atoms' binding, nearly all on metals, had a median error of 26% (0.53 eV; always guessing the measured median gives 15%), too strong in 21 of 26, with the right sign in 48 of 62 changes over 0.1 eV. Whether the flat cluster of six is the lower gave the observed wetting in 50 of 59 pairs, and wrongly said 'wets' in 9 and 'does not wet' in 0, while guessing that metals alone are wetted gets 50. No nitride, silica or passivated face was among these. The search can miss a form's lowest cluster, and the slab, its mesh or a sheet's cell can be too small. A search of twice the effort from another seed, on 25 random pairs whose surface mostly stays intact, ended over 0.1 eV lower for 8 of 129 structures and as much higher for 1 (by at most 1.2 eV, or 11% of that one's binding against free atoms). It found 6 forms that the first hadn't, and missed 3. With a denser mesh (and a metal one layer thicker) or a wider sheet, the binding per atom of 12 clusters of four against free atoms moved by at most 0.09 eV (2%). Heaped less flat moved by at most 0.11 eV (10% of its mean size), but for one case whose new search missed the lowest heap, by 2.0 eV."], "members": [{"member": "2 atoms", "note": "Its own record lists doubts.", "r²SCAN+rVV10": 1.36, "PBEsol": 1.06, "rev-vdW-DF2": 1.03}, {"member": "3 atoms", "note": "Its own record lists doubts.", "r²SCAN+rVV10": 1.28, "PBEsol": 0.99, "rev-vdW-DF2": 0.97}, {"member": "4 atoms", "note": "A reacted structure lies 0.7 eV lower in r²SCAN+rVV10. Its own record lists doubts.", "r²SCAN+rVV10": 1.2, "PBEsol": 0.91, "rev-vdW-DF2": 0.97}, {"member": "5 atoms", "note": "Its flat form's atoms differ in height by 1.0 Å, so that form isn't a level layer. A reacted structure lies 1.0 eV lower in r²SCAN+rVV10. Its own record lists doubts.", "r²SCAN+rVV10": 1.2, "PBEsol": 0.95, "rev-vdW-DF2": 0.96}, {"member": "6 atoms", "note": "A reacted structure lies 0.9 eV lower in r²SCAN+rVV10. Its own record lists doubts.", "r²SCAN+rVV10": 1.14, "PBEsol": 0.98, "rev-vdW-DF2": 0.89}], "agreement": {"margin": 0.04, "all methods": {"on_each_member's_sign": {"agree": 5, "disagree": 0}, "on_each_pair's_order": {"agree": 4, "disagree": 1, "too_close_to_tell": 5}}, "PBEsol against r²SCAN+rVV10": {"on_each_member's_sign": {"agree": 5, "disagree": 0}, "on_each_pair's_order": {"agree": 5, "disagree": 1, "too_close_to_tell": 4}, "mean_difference": -0.258, "mean_absolute_difference_as_percent_of_the_mean_size": 20.9, "mean_absolute_difference_in_changes_between_members_as_percent_of_their_mean_size": 61.5}, "rev-vdW-DF2 against r²SCAN+rVV10": {"on_each_member's_sign": {"agree": 5, "disagree": 0}, "on_each_pair's_order": {"agree": 7, "disagree": 0, "too_close_to_tell": 3}, "mean_difference": -0.272, "mean_absolute_difference_as_percent_of_the_mean_size": 22.0, "mean_absolute_difference_in_changes_between_members_as_percent_of_their_mean_size": 51.9}}}]}